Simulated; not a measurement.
{"material": "C2/c Bi₂Se₃O₁₀(110) on R-3m SnSb₂Te₄(0001)", "family": "junctions of semiconductors and insulators", "design": {"substrate": "SnSb2Te4", "film": "Bi2Se3O10", "fit": 1}, "method": "One abrupt interface between two stoichiometric slabs in vacuum, at 0 K, with the film strained to the substrate. Indices are on the axes of each space group's standard setting. Each crystal was relaxed beforehand in r²SCAN+rVV10 in VASP. The learned potential PET-MAD ranked its faces and endings, and with D3 chose the arrangement, and but for magnetic metals and some other magnets set the film's thinning and inner displacements and each slab's far face, which DFT holds as they are. r²SCAN+rVV10 in our DFT code (PAW, 480 eV, dipole correction) relaxed up to 6 Å on each side of the interface, and the same atoms of each slab alone, for up to three pairs of endings. The values are those of the pair with the highest work of separation less the cost of its two cuts, which is the potential's less what the bare slabs gain in DFT. Band edges are those of the unstrained bulk crystals in HSE06, plus any spin–orbit shift, lined up by the atoms' potentials in each slab's middle, and followed to the interface along any field there. The spin–orbit shifts of SnSb₂Te₄ and Bi₂Se₃O₁₀ are HSE06's own, on that build. They're how far the whole zone's edges move, against the mean potential, when the coupling is turned on.", "check_against_measurements": {"summary": "The valence offsets were compared with published measurements on 103 pairs, whatever face was measured, and the conduction offsets on 40, many of them derived from measured gaps. They were 0.91 and 0.93 eV off (root mean square). Half of the valence offsets were within 0.38 eV, but 19 missed by over 1 eV, and the worst by 3.9 eV. Sorted afterwards, those with a face that is said to be made neutral by a partly filled plane, or with a warning of a field, did no better than predicting no change, and those with a gap of over 6 eV were about 1.2 eV off. The work and the dipole are unchecked. About a fifth of the library was added after this comparison: most of its magnets, ordered alloys and semimetals, every crystal of over 24 atoms, and those with Pr, Nd or a noble gas.", "properties": {"valence offset": {"bar": "missed, with a mean error in a change of 0.92 eV, against a bar of 0.35 and 1.76 for predicting no change", "least_change_taken_as_resolved": "0.95 eV"}, "conduction offset": {"bar": "missed, with a mean error in a change of 0.70 eV, against a bar of 0.35 and 1.42 for predicting no change", "least_change_taken_as_resolved": "0.95 eV"}}}, "known_limit": "Our DFT code often warns that a k-mesh, which is shifted off Γ, lacks the crystal's symmetry. For 107 bulk crystals with that warning, the HSE06 gaps were within 0.1 eV of VASP's. Its effect on the slabs is untested.", "warnings": ["Only those faces of Bi₂Se₃O₁₀ that have small cells were tried, so it may have one of lower energy.", "Nothing tests how far the two crystals would react in time, or whether this interface could be grown. Other faces, endings or oxygen contents can give very different values."], "caution": "Some of these results are doubtful; see the notes after them.", "substrate": {"formula": "SnSb2Te4", "space_group": "R-3m", "lattice_lengths_A": [4.333, 4.333, 42.31], "face": "(0001)", "cells_in_the_ending": 1, "outer_planes_before_relaxing": "Te, Sb at 1.7 Å", "on_the_relaxed_bare_face": "each element's outermost atom lies at a depth of 0.0 Å for Te, 1.7 Å for Sb and 5.5 Å for Sn", "hse06_gap_eV": 0.19, "r2scan_rvv10_gap_without_spin_orbit_coupling_eV": 0.43, "spin_orbit_coupling_included": true, "bare_ionisation_energy_eV": 4.79, "bare_electron_affinity_eV": 4.59}, "film": {"formula": "Bi2Se3O10", "space_group": "C2/c", "lattice_lengths_A": [15.754, 7.417, 8.029], "face": "(110)", "cells_in_the_ending": 1, "outer_planes_before_relaxing": "O, O at 0.3 Å, Se at 0.6 Å, O at 1.0 Å (the cut goes through a plane of O₂, and leaves it partly filled, with O)", "on_the_relaxed_bare_face": "each element's outermost atom lies at a depth of 0.0 Å for O, 0.3 Å for Se and 1.9 Å for Bi", "note": "The lattice lengths are the unstrained crystal's, and the bare levels the strained film's.", "hse06_gap_eV": 4.45, "r2scan_rvv10_gap_without_spin_orbit_coupling_eV": 3.95, "spin_orbit_coupling_included": true, "bare_ionisation_energy_eV": 7.8, "bare_electron_affinity_eV": 3.35}, "fit": "2 cells of Bi₂Se₃O₁₀(110) on 8 of SnSb₂Te₄(0001), with [1-10] along [1-210], in 130.1 Å² and 292 atoms; the film is strained by +3.9% and −4.4% in the plane and +1.0% along its normal", "values": {"valence_offset_eV": -2.81, "conduction_offset_eV": 1.45, "work_of_separation_J_per_m2": 0.18, "shortest_distance_across_A": 3.11, "interface_dipole_eV": 0.2, "alignment": "straddling (type I), with the lower conduction edge in SnSb₂Te₄ and the higher valence edge in SnSb₂Te₄"}, "standard_errors": {}, "definitions": {"valence_offset_eV": "The film's valence edge less the substrate's.", "conduction_offset_eV": "The film's conduction edge less the substrate's.", "work_of_separation_J_per_m2": "The energy to part the interface into two relaxed slabs, with the film still strained.", "shortest_distance_across_A": "The shortest distance between an atom of the substrate and one of the film.", "interface_dipole_eV": "How far joining raises the film's levels against the substrate's, from where a common vacuum level puts them."}, "search": ["the learned potential PET-MAD, with D3's dispersion, relaxed 32 placings, and has a work of separation of 0.21 J/m² for this one", "SnSb₂Te₄ ends, before relaxing and in one cell of its face, in Te, Sb at 1.7 Å", "Bi₂Se₃O₁₀ ends, before relaxing and in one cell of its face, in O, O at 0.3 Å, Se at 0.6 Å, O at 1.0 Å (the cut goes through a plane of O₂, and leaves it partly filled, with O)"], "other_endings": [], "bonding": "shortest distance across 3.11 Å (O–Te, the film's atom first); contacts within 1.17 times their covalent radii and 0.7 Å of both atoms' shortest: none", "structure": {"cell_A": [[-8.666, 0.0, 0.0], [4.333, -15.01, 0.0], [0.0, 0.0, 61.44]], "symbols": "Te Sb Te Sn Te Sb Te Te Sb Te Sn Te Sb Te Te Sb Te Sn Te Sb Te Te Sb Te Sn Te Sb Te Te Sb Te Sn Te Sb Te Te Sb Te Sn Te Sb Te Te Sb Te Sn Te Sb Te Te Sb Te Sn Te Sb Te Te Sb Te Sn Te Sb Te Te Sb Te Sn Te Sb Te Te Sb Te Sn Te Sb Te Te Sb Te Sn Te Sb Te Te Sb Te Sn Te Sb Te Te Sb Te Sn Te Sb Te Te Sb Te Sn Te Sb Te Te Sb Te Sn Te Sb Te O O Se O Bi Se O O O O Se O O O Bi Bi O O O Se O O O O Se Bi O Se O O O O Se O Bi Se O O O O Se O O O Bi Bi O O O Se O O O O Se Bi O Se O O O O Se O Bi Se O O O O Se O O O Bi Bi O O O Se O O O O Se Bi O Se O O O O Se O Bi Se O O O O Se O O O Bi Bi O O O Se O O O O Se Bi O Se O O O O Se O Bi Se O O O O Se O O O Bi Bi O O O Se O O O O Se Bi O Se O O O O Se O Bi Se O O O O Se O O O Bi Bi O O O Se O O O O Se Bi O Se O O", "substrate_atoms": 112, "positions_from_the_learned_potential_A": [[0.0, -10.0, 6.96], [-2.16, -11.25, 8.63], [-2.17, -8.75, 10.61], [-0.0, -10.01, 12.48], [-2.17, -11.26, 14.36], [-2.17, -8.76, 16.34], [-0.0, -10.01, 18.0], [-2.17, -11.26, 21.07], [-2.17, -8.76, 22.73], [-0.0, -10.01, 24.71], [-2.17, -11.26, 26.59], [-2.14, -8.75, 28.42], [-0.02, -9.99, 30.46], [-0.01, -7.49, 32.13], [-2.16, -6.25, 6.96], [-4.33, -7.5, 8.63], [-4.33, -5.0, 10.61], [-2.17, -6.25, 12.48], [-4.33, -7.5, 14.36], [-4.33, -5.0, 16.34], [-2.17, -6.25, 18.0], [-4.33, -7.5, 21.07], [-4.33, -5.0, 22.73], [-2.17, -6.25, 24.71], [-4.33, -7.5, 26.59], [-4.33, -5.0, 28.43], [-2.17, -6.25, 30.41], [-2.21, -3.74, 32.1], [-4.33, -2.5, 6.96], [-6.5, -3.75, 8.63], [-6.5, -1.25, 10.61], [-4.33, -2.5, 12.48], [-6.5, -3.75, 14.36], [-6.5, -1.25, 16.34], [-4.33, -2.5, 18.0], [-6.5, -3.75, 21.07], [-6.5, -1.25, 22.73], [-4.33, -2.5, 24.71], [-6.5, -3.75, 26.59], [-6.52, -1.24, 28.44], [-4.37, -2.48, 30.44], [-4.41, -0.01, 32.1], [-4.33, -10.0, 6.96], [2.17, -11.25, 8.63], [2.16, -8.75, 10.61], [-4.33, -10.01, 12.48], [2.17, -11.26, 14.36], [2.17, -8.76, 16.34], [-4.33, -10.01, 18.0], [2.17, -11.26, 21.07], [2.17, -8.76, 22.73], [-4.33, -10.01, 24.71], [2.17, -11.26, 26.59], [2.16, -8.75, 28.45], [-4.34, -10.09, 30.39], [-4.33, -7.53, 31.94], [-6.5, -6.25, 6.96], [0.0, -7.5, 8.63], [-0.0, -5.0, 10.61], [-6.5, -6.25, 12.48], [0.0, -7.5, 14.36], [-0.0, -5.0, 16.34], [-6.5, -6.25, 18.0], [0.0, -7.5, 21.07], [0.0, -5.0, 22.73], [-6.5, -6.25, 24.71], [-0.0, -7.5, 26.59], [0.0, -4.99, 28.41], [-6.55, -6.23, 30.42], [-6.58, -3.7, 32.08], [0.0, -2.5, 6.96], [-2.16, -3.75, 8.63], [-2.17, -1.25, 10.61], [0.0, -2.5, 12.48], [-2.17, -3.75, 14.36], [-2.17, -1.25, 16.34], [-0.0, -2.5, 18.0], [-2.17, -3.75, 21.07], [-2.17, -1.25, 22.73], [-0.0, -2.5, 24.71], [-2.17, -3.75, 26.59], [-2.21, -1.24, 28.42], [-0.0, -2.5, 30.44], [-8.66, -0.01, 32.1], [2.17, -13.76, 6.96], [0.0, -15.0, 8.63], [-0.0, -12.51, 10.61], [2.17, -13.76, 12.48], [0.0, -15.01, 14.36], [-0.0, -12.51, 16.34], [2.17, -13.76, 18.0], [0.0, -15.01, 21.07], [0.0, -12.51, 22.73], [2.17, -13.76, 24.71], [-4.33, -0.0, 26.59], [-0.0, -12.49, 28.44], [2.16, -13.76, 30.45], [2.22, -11.21, 32.08], [-2.16, -13.76, 6.96], [-4.33, -15.0, 8.63], [-4.33, -12.51, 10.61], [-2.17, -13.76, 12.48], [-4.33, -15.01, 14.36], [-4.33, -12.51, 16.34], [-2.17, -13.76, 18.0], [-4.33, -15.01, 21.07], [-4.33, -12.51, 22.73], [-2.17, -13.76, 24.71], [0.0, 0.0, 26.59], [-4.36, -12.53, 28.42], [-2.15, -13.76, 30.44], [-2.18, -11.27, 32.13], [-3.13, -3.57, 54.48], [-5.43, -8.39, 53.99], [2.31, -9.76, 54.17], [-4.75, -5.95, 53.06], [-2.95, -4.72, 52.55], [-6.48, -5.73, 53.08], [-0.51, -6.04, 52.72], [-6.64, -4.13, 52.64], [-0.32, -8.8, 52.85], [2.26, -10.16, 52.42], [-0.98, -7.48, 52.11], [-1.4, -3.01, 51.83], [-2.63, -7.41, 52.27], [-6.69, -6.68, 51.64], [-4.88, -8.03, 51.56], [0.5, -10.25, 50.99], [-4.38, -4.37, 50.61], [0.68, -3.83, 50.21], [-0.63, -7.76, 50.51], [-0.93, -3.49, 50.3], [2.31, -8.79, 49.89], [-3.53, -9.8, 49.29], [-4.41, -6.8, 49.63], [-1.62, -4.95, 49.97], [-4.27, -5.21, 49.1], [0.68, -6.3, 49.04], [-5.92, -4.85, 48.58], [-5.84, -8.83, 48.21], [-0.63, -9.59, 48.1], [2.13, -10.33, 47.83], [-1.08, -6.97, 47.89], [1.68, -7.71, 47.62], [-1.78, -8.47, 47.51], [0.47, -4.95, 47.13], [-6.12, -3.57, 46.7], [-1.15, -4.53, 46.55], [-3.87, -5.11, 46.23], [-2.95, -10.43, 46.13], [-4.37, -7.81, 45.99], [-1.26, -8.42, 45.81], [-4.48, -6.33, 45.3], [1.54, -9.62, 45.21], [-6.06, -5.86, 45.09], [-1.07, -5.33, 45.03], [0.51, -6.95, 44.78], [-2.7, -9.18, 44.26], [-7.63, -3.3, 44.01], [-4.8, -10.26, 43.96], [-3.74, -6.5, 43.83], [2.29, -9.79, 43.74], [-0.92, -7.71, 43.24], [2.18, -8.31, 43.06], [0.75, -5.7, 42.91], [-4.82, -3.5, 42.81], [1.11, -4.09, 42.49], [-2.57, -5.05, 42.34], [-0.5, -3.68, 41.9], [-0.42, -7.65, 41.54], [-3.87, -8.41, 41.43], [-1.12, -9.15, 41.16], [-4.33, -5.8, 41.22], [-1.56, -6.54, 40.94], [-5.02, -7.3, 40.83], [-2.77, -3.78, 40.45], [-2.87, -9.84, 40.02], [-4.42, -3.41, 39.95], [-7.04, -3.73, 39.05], [2.2, -9.3, 39.47], [1.32, -6.44, 39.55], [-4.49, -7.36, 39.15], [0.89, -5.15, 38.64], [-1.54, -8.38, 38.53], [-0.71, -4.78, 38.82], [-4.31, -4.2, 38.42], [-2.69, -5.88, 38.09], [-5.99, -8.05, 37.56], [-4.31, -9.53, 37.38], [0.42, -8.69, 36.71], [1.29, -5.55, 37.08], [-1.22, -8.65, 36.93], [-4.52, -6.01, 36.73], [-1.92, -7.33, 36.21], [-2.11, -4.55, 36.38], [-1.72, -10.09, 36.34], [-4.42, -10.43, 35.91], [-5.73, -3.88, 36.47], [2.53, -10.32, 35.73], [-4.43, -6.41, 34.98], [-5.38, -7.78, 35.09], [-5.48, -5.12, 34.57], [-5.3, -11.07, 54.48], [-3.27, -0.89, 53.99], [-4.19, -2.26, 54.17], [1.74, -13.46, 53.06], [-5.11, -12.23, 52.55], [0.02, -13.24, 53.08], [-2.67, -13.54, 52.72], [-0.14, -11.63, 52.64], [-6.82, -1.3, 52.85], [-4.24, -2.65, 52.42], [-3.15, -14.99, 52.11], [-3.57, -10.52, 51.83], [3.87, -14.91, 52.27], [-0.19, -14.19, 51.64], [-2.71, -0.53, 51.56], [-6.0, -2.74, 50.99], [2.12, -11.88, 50.61], [-1.49, -11.34, 50.21], [-7.13, -0.26, 50.51], [-3.1, -11.0, 50.3], [-4.19, -1.28, 49.89], [-1.37, -2.3, 49.29], [2.08, -14.31, 49.63], [-3.79, -12.46, 49.97], [2.23, -12.72, 49.1], [-1.49, -13.81, 49.04], [0.58, -12.36, 48.58], [-3.67, -1.32, 48.21], [-7.13, -2.08, 48.1], [-4.37, -2.82, 47.83], [-3.25, -14.47, 47.89], [-4.82, -0.21, 47.62], [-8.28, -0.97, 47.51], [-1.7, -12.46, 47.13], [0.38, -11.07, 46.7], [-3.31, -12.03, 46.55], [2.63, -12.61, 46.23], [-0.78, -2.93, 46.13], [-2.2, -0.3, 45.99], [-7.76, -0.91, 45.81], [2.02, -13.83, 45.3], [-4.96, -2.11, 45.21], [0.44, -13.37, 45.09], [-3.24, -12.83, 45.03], [-1.66, -14.45, 44.78], [-0.53, -1.67, 44.26], [-1.13, -10.8, 44.01], [-2.64, -2.75, 43.96], [2.76, -14.0, 43.83], [-4.21, -2.29, 43.74], [-7.42, -0.21, 43.24], [-4.32, -0.8, 43.06], [-1.42, -13.2, 42.91], [1.68, -11.01, 42.81], [-1.05, -11.6, 42.49], [-4.74, -12.55, 42.34], [-2.66, -11.19, 41.9], [-6.92, -0.15, 41.54], [-1.71, -0.91, 41.43], [-7.62, -1.65, 41.16], [2.17, -13.3, 41.22], [-3.73, -14.04, 40.94], [1.48, -14.8, 40.83], [-4.94, -11.28, 40.45], [-0.7, -2.31, 40.01], [2.08, -10.9, 39.94], [-0.54, -11.26, 39.07], [-4.3, -1.8, 39.46], [-0.84, -13.97, 39.57], [2.01, -14.85, 39.15], [-1.27, -12.68, 38.67], [-8.05, -0.87, 38.52], [-2.87, -12.3, 38.84], [2.21, -11.68, 38.39], [3.82, -13.35, 38.05], [-3.8, -0.6, 37.56], [-2.06, -2.03, 37.45], [-6.07, -1.18, 36.73], [-0.87, -13.07, 37.11], [-7.72, -1.14, 36.91], [2.0, -13.47, 36.65], [-4.08, -14.84, 36.18], [-4.21, -12.04, 36.36], [0.48, -2.6, 36.32], [-2.21, -2.92, 35.97], [0.74, -11.4, 36.47], [-3.93, -2.68, 35.87], [2.05, -13.85, 34.91], [-3.02, -0.31, 35.01], [0.8, -12.7, 34.57]], "relaxed_positions_A": [[0.0, -10.0, 6.96], [-2.16, -11.25, 8.63], [-2.17, -8.75, 10.61], [0.0, -10.01, 12.48], [-2.17, -11.26, 14.36], [-2.17, -8.76, 16.34], [0.0, -10.01, 18.0], [-2.17, -11.26, 21.07], [-2.17, -8.76, 22.73], [0.0, -10.01, 24.71], [-2.17, -11.26, 26.59], [-2.14, -8.76, 28.47], [-0.01, -9.96, 30.47], [-0.0, -7.5, 32.14], [-2.16, -6.25, 6.96], [-4.33, -7.5, 8.63], [-4.33, -5.0, 10.61], [-2.17, -6.25, 12.48], [-4.33, -7.5, 14.36], [-4.33, -5.0, 16.34], [-2.17, -6.25, 18.0], [-4.33, -7.5, 21.07], [-4.33, -5.0, 22.73], [-2.17, -6.25, 24.71], [-4.33, -7.5, 26.59], [-4.33, -5.02, 28.48], [-2.16, -6.22, 30.44], [-2.2, -3.76, 32.13], [-4.33, -2.5, 6.96], [-6.5, -3.75, 8.63], [-6.5, -1.25, 10.61], [-4.33, -2.5, 12.48], [-6.5, -3.75, 14.36], [-6.5, -1.25, 16.34], [-4.33, -2.5, 18.0], [-6.5, -3.75, 21.07], [-6.5, -1.25, 22.73], [-4.33, -2.5, 24.71], [-6.5, -3.75, 26.59], [-6.52, -1.26, 28.48], [-4.35, -2.47, 30.43], [-4.37, -0.03, 32.09], [-4.33, -10.0, 6.96], [2.17, -11.25, 8.63], [2.16, -8.75, 10.61], [-4.33, -10.01, 12.48], [2.17, -11.26, 14.36], [2.17, -8.76, 16.34], [-4.33, -10.01, 18.0], [2.17, -11.26, 21.07], [2.17, -8.76, 22.73], [-4.33, -10.01, 24.71], [2.17, -11.26, 26.59], [2.17, -8.76, 28.49], [-4.33, -10.08, 30.39], [-4.33, -7.53, 31.98], [-6.5, -6.25, 6.96], [0.0, -7.5, 8.63], [-0.0, -5.0, 10.61], [-6.5, -6.25, 12.48], [0.0, -7.5, 14.36], [0.0, -5.0, 16.34], [-6.5, -6.25, 18.0], [0.0, -7.5, 21.07], [0.0, -5.0, 22.73], [-6.5, -6.25, 24.71], [0.0, -7.5, 26.59], [0.0, -5.0, 28.46], [-6.54, -6.21, 30.43], [-6.56, -3.7, 32.1], [0.0, -2.5, 6.96], [-2.16, -3.75, 8.63], [-2.17, -1.25, 10.61], [0.0, -2.5, 12.48], [-2.17, -3.75, 14.36], [-2.17, -1.25, 16.34], [0.0, -2.5, 18.0], [-2.17, -3.75, 21.07], [-2.17, -1.25, 22.73], [0.0, -2.5, 24.71], [-2.17, -3.75, 26.59], [-2.19, -1.24, 28.46], [0.0, -2.47, 30.46], [-8.66, -0.02, 32.12], [2.17, -13.76, 6.96], [0.0, -15.0, 8.63], [-0.0, -12.51, 10.61], [2.17, -13.76, 12.48], [0.0, -15.01, 14.36], [0.0, -12.51, 16.34], [2.17, -13.76, 18.0], [0.0, -15.01, 21.07], [0.0, -12.51, 22.73], [2.17, -13.76, 24.71], [-4.33, 0.0, 26.59], [-0.01, -12.51, 28.49], [2.16, -13.75, 30.45], [2.22, -11.24, 32.09], [-2.16, -13.76, 6.96], [-4.33, -15.0, 8.63], [-4.33, -12.51, 10.61], [-2.17, -13.76, 12.48], [-4.33, -15.01, 14.36], [-4.33, -12.51, 16.34], [-2.17, -13.76, 18.0], [-4.33, -15.01, 21.07], [-4.33, -12.51, 22.73], [-2.17, -13.76, 24.71], [0.0, 0.0, 26.59], [-4.35, -12.53, 28.47], [-2.14, -13.74, 30.45], [-2.16, -11.27, 32.14], [-3.13, -3.59, 54.49], [-5.44, -8.42, 54.0], [2.31, -9.78, 54.17], [-4.76, -5.98, 53.07], [-2.95, -4.75, 52.56], [-6.49, -5.75, 53.08], [-0.51, -6.06, 52.73], [-6.65, -4.15, 52.65], [-0.32, -8.83, 52.86], [2.25, -10.18, 52.43], [-0.99, -7.51, 52.12], [-1.4, -3.03, 51.84], [-2.63, -7.43, 52.27], [-6.69, -6.71, 51.65], [-4.88, -8.06, 51.57], [0.49, -10.27, 50.99], [-4.38, -4.4, 50.62], [0.68, -3.86, 50.22], [-0.63, -7.79, 50.52], [-0.94, -3.51, 50.31], [2.31, -8.81, 49.9], [-3.53, -9.82, 49.3], [-4.42, -6.82, 49.63], [-1.63, -4.98, 49.98], [-4.28, -5.24, 49.1], [0.67, -6.32, 49.05], [-5.92, -4.88, 48.58], [-5.84, -8.85, 48.22], [-0.64, -9.61, 48.11], [2.12, -10.35, 47.84], [-1.09, -6.99, 47.9], [1.68, -7.73, 47.63], [-1.78, -8.5, 47.52], [0.47, -4.97, 47.13], [-6.12, -3.59, 46.7], [-1.15, -4.55, 46.55], [-3.88, -5.13, 46.24], [-2.95, -10.46, 46.14], [-4.37, -7.83, 45.99], [-1.27, -8.44, 45.82], [-4.48, -6.35, 45.31], [1.53, -9.64, 45.21], [-6.06, -5.89, 45.09], [-1.07, -5.35, 45.04], [0.51, -6.97, 44.79], [-2.7, -9.2, 44.27], [-7.63, -3.32, 44.01], [-4.81, -10.28, 43.96], [-3.74, -6.52, 43.84], [2.29, -9.81, 43.75], [-0.93, -7.73, 43.24], [2.17, -8.33, 43.07], [0.75, -5.72, 42.92], [-4.82, -3.52, 42.82], [1.11, -4.12, 42.5], [-2.58, -5.07, 42.35], [-0.5, -3.7, 41.91], [-0.42, -7.68, 41.54], [-3.88, -8.44, 41.44], [-1.12, -9.18, 41.16], [-4.33, -5.82, 41.22], [-1.56, -6.56, 40.95], [-5.02, -7.32, 40.84], [-2.78, -3.8, 40.46], [-2.87, -9.84, 40.01], [-4.44, -3.43, 39.97], [-7.04, -3.69, 39.08], [2.2, -9.33, 39.48], [1.35, -6.37, 39.69], [-4.49, -7.38, 39.17], [0.92, -5.14, 38.72], [-1.54, -8.37, 38.56], [-0.69, -4.78, 38.83], [-4.31, -4.24, 38.44], [-2.68, -5.89, 38.12], [-5.97, -8.08, 37.53], [-4.26, -9.52, 37.41], [0.42, -8.7, 36.74], [1.35, -5.6, 37.18], [-1.22, -8.66, 36.95], [-4.48, -6.03, 36.73], [-1.92, -7.34, 36.24], [-2.07, -4.56, 36.41], [-1.72, -10.11, 36.38], [-4.4, -10.45, 35.94], [-5.69, -3.96, 36.45], [2.54, -10.3, 35.86], [-4.37, -6.48, 34.98], [-5.34, -7.82, 35.18], [-5.41, -5.18, 34.57], [-5.3, -11.09, 54.49], [-3.27, -0.91, 54.0], [-4.19, -2.28, 54.17], [1.74, -13.48, 53.07], [-5.12, -12.25, 52.56], [0.01, -13.26, 53.08], [-2.67, -13.56, 52.73], [-0.15, -11.65, 52.65], [-6.82, -1.32, 52.86], [-4.25, -2.67, 52.43], [-3.15, -15.01, 52.12], [-3.57, -10.54, 51.84], [3.87, -14.94, 52.27], [-0.19, -14.21, 51.65], [-2.71, -0.55, 51.57], [-6.01, -2.76, 50.99], [2.12, -11.9, 50.62], [-1.49, -11.36, 50.22], [-7.13, -0.28, 50.52], [-3.1, -11.02, 50.31], [-4.19, -1.31, 49.9], [-1.37, -2.32, 49.3], [2.08, -14.33, 49.63], [-3.79, -12.48, 49.98], [2.22, -12.74, 49.1], [-1.49, -13.83, 49.05], [0.58, -12.38, 48.58], [-3.68, -1.35, 48.22], [-7.14, -2.11, 48.11], [-4.38, -2.84, 47.84], [-3.25, -14.5, 47.9], [-4.82, -0.23, 47.63], [-8.28, -0.99, 47.52], [-1.7, -12.48, 47.13], [0.37, -11.09, 46.7], [-3.32, -12.06, 46.55], [2.62, -12.63, 46.24], [-0.78, -2.95, 46.14], [-2.2, -0.33, 45.99], [-7.77, -0.94, 45.82], [2.02, -13.85, 45.31], [-4.97, -2.14, 45.21], [0.44, -13.39, 45.09], [-3.24, -12.85, 45.04], [-1.66, -14.47, 44.79], [-0.53, -1.69, 44.27], [-1.13, -10.83, 44.01], [-2.64, -2.77, 43.96], [2.76, -14.03, 43.84], [-4.21, -2.31, 43.75], [-7.43, -0.23, 43.24], [-4.33, -0.82, 43.07], [-1.42, -13.22, 42.92], [1.68, -11.03, 42.82], [-1.05, -11.62, 42.5], [-4.74, -12.58, 42.35], [-2.67, -11.21, 41.91], [-6.92, -0.17, 41.54], [-1.71, -0.93, 41.44], [-7.62, -1.67, 41.16], [2.17, -13.32, 41.22], [-3.73, -14.06, 40.95], [1.48, -14.83, 40.84], [-4.94, -11.31, 40.46], [-0.7, -2.33, 40.0], [2.06, -10.93, 39.97], [-0.57, -11.18, 39.09], [-4.31, -1.83, 39.46], [-0.83, -13.84, 39.79], [2.0, -14.88, 39.16], [-1.26, -12.65, 38.77], [-8.02, -0.87, 38.55], [-2.87, -12.3, 38.85], [2.18, -11.74, 38.44], [3.82, -13.38, 38.07], [-3.8, -0.64, 37.51], [-2.03, -2.03, 37.45], [-6.07, -1.19, 36.71], [-0.8, -13.14, 37.25], [-7.71, -1.16, 36.94], [2.04, -13.46, 36.65], [-4.1, -14.86, 36.22], [-4.18, -12.05, 36.4], [0.47, -2.61, 36.37], [-2.19, -2.94, 35.98], [0.74, -11.44, 36.5], [-3.92, -2.71, 35.95], [2.01, -13.89, 34.92], [-3.08, -0.34, 35.15], [0.78, -12.73, 34.64]], "largest_force_eV_per_A": 0.058}, "notes_on_the_results": {"warnings": ["Spin–orbit coupling may close or invert SnSb₂Te₄'s gap, so its edges may be out by a few tenths of an eV.", "Bi₂Se₃O₁₀'s bare levels, and so the dipole, are those of its partly filled plane, and may be far from a real surface's. So may the line-up, where the crystals hardly bond.", "The joined cell has rearranged, moving an atom of O in Bi₂Se₃O₁₀ by 1.2 Å, and another search could end elsewhere.", "Alone, the slab of Bi₂Se₃O₁₀ has rearranged, moving an atom of O by 1.2 Å, much as in the joined cell. Its bare levels are that slab's, and the work is measured against it.", "In the joined cell, through much of the slab of Bi₂Se₃O₁₀, some distances between neighbours have changed by about 0.5 Å beyond any strain, so it may no longer have the structure that is named.", "The comparison with measurements had no search of the whole zone, and took every spin–orbit shift from r²SCAN, so it doesn't test how the edges of SnSb₂Te₄ and Bi₂Se₃O₁₀ are found here."]}, "run_times": ["structure search with the learned potential PET-MAD and D3 (292 atoms): 1,172 s on 16 vCPUs (AMD EPYC).", "r²SCAN+rVV10 potentials and edges of a bulk crystal in our DFT code, 2 runs (7 to 30 atoms): 6 to 12 s each on 16 vCPUs (AMD EPYC).", "HSE06 band edges of a bulk crystal in our DFT code (7 atoms): 11 s on 16 vCPUs (AMD EPYC).", "HSE06 band edges of a bulk crystal in our DFT code (30 atoms): 10 s on 60 vCPUs (AMD EPYC).", "r²SCAN+rVV10 relaxation of a slab in our DFT code, 3 runs (112 to 292 atoms): 112 to 3,789 s each on 16 vCPUs (AMD EPYC, Intel Xeon).", "r²SCAN+rVV10 single point of a slab in our DFT code (292 atoms): 887 s on 60 vCPUs (Intel Xeon).", "r²SCAN+rVV10 single point of a slab in our DFT code, 2 runs (112 to 180 atoms): 109 to 222 s each on 16 vCPUs (Intel Xeon).", "HSE06 band edges of SnSb₂Te₄, at listed points and over the zone, in our DFT code (7 atoms): 21 s on 16 vCPUs (AMD EPYC).", "HSE06 band edges of SnSb₂Te₄ over the zone, without and with spin–orbit coupling, each started from r²SCAN, in our DFT code (7 atoms): 97 s on 16 vCPUs (Intel Xeon).", "HSE06 band edges of Bi₂Se₃O₁₀, at listed points and over the zone, in our DFT code (30 atoms): 31 s on 16 vCPUs (Intel Xeon).", "HSE06 band edges of Bi₂Se₃O₁₀ over the zone, without and with spin–orbit coupling, each started from r²SCAN, in our DFT code (30 atoms): 659 s on 16 vCPUs (Intel Xeon)."]}